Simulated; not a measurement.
{"property": "structure and energy of a dislocation's core", "host": "GaSb", "host_structure": "zinc-blende", "dislocation": "90° Shockley partial", "burgers_vector": "1/6⟨112⟩, 2.50 Å long", "line": "⟨110⟩", "glide_plane": "{111}", "form": "glide set, with the double-period reconstruction", "series": "The 90° Shockley partial by host and by form, and the dislocations of GaSb.", "cell": "A periodic cell of 288 atoms, 8.7 Å long along the line, has two straight dislocations of opposite sign, joined by a ribbon of intrinsic stacking fault. Each lies 21 Å from the nearest other, and the cell was strained to cancel its mean stress, except along the line. The two cores are chemically unlike, and can carry opposite charges, which shifts each one's electrostatic potential.", "method": "Plane-wave PAW DFT, at 0 K, with no vibrations or spin–orbit coupling. Every run has a cutoff of 330 eV (the middle of its fade, and below the program's default for many elements), with the DFT code's larger frozen core for Sb, and Gaussian smearing of 0.01 eV. r²SCAN relaxed the structures, at its own lattice. The values in HSE06 and a dielectric-dependent r²SCAN hybrid (6.4% exact exchange, which is 1/ε∞ in r²SCAN) are single points on those. Each supercell's energy follows the DFT code's search for lower electronic states, magnetic ones included. Forces are under 0.005 eV/Å on a 1×1×2 k-mesh that is shifted by a quarter step. The final energies and bands are on Γ-centred meshes, of 1×1×6 in r²SCAN, and 1×1×4 in HSE06 and the dielectric-dependent r²SCAN hybrid.", "search": "Classical potentials, fitted to other crystals of this sort or to this one, relaxed 708 starts from elasticity, some after heating. DFT relaxed 3 of their low or well-known forms. The learned potential PET-MAD then relaxed 320 random leaps from the lowest, and DFT relaxed 2 of its other forms. Only neutral, stoichiometric cells of this period were tried.", "definition": "Energies are for each Å of one dislocation, as the mean of the two. The excess is over the same atoms in the perfect crystal, and depends on this cell. The core's energy is that less the array's anisotropic elastic energy and the fault's, such that a lone dipole of width d along x has 2 E_core + 2 K ln(d/b) + γd. So it depends on the choice of b as the core's radius. The excess volume is the cell's over the crystal's for the same atoms, at the crystal's length along the line. Forms are compared by the core's energy, with r²SCAN's elastic and fault energies in every method.", "known_errors": "This kind of calculation missed its check against measurements. Only 4 of 11 HSE06 level depths were within a factor of 1.5 (median error 61%), and those of partials in CdTe, ZnSe and GaN, which charge each other in these cells, were 680–850% too deep. r²SCAN matched 9 of 11 imaged forms, no better than guessing, missing AlN's edge and GaN's mixed core. Two spacings in CdTe were 1% and 11% too wide. Energies and bond lengths are unchecked. For the lowest forms of 12 partials and Lomer dislocations, a cell with 1.8 times the atoms changed the core's energy by 0.005 eV/Å (2%) on average, and the array's HSE06 gap by 0.05 eV (5%). Split and metallic cores can change several times as much. In 19 random cases, twice as many leaps from another seed found a lower form twice, by up to 0.015 eV/Å (4%), and once missed the first search's, by 0.07 eV/Å (12%). In 58 tests of r²SCAN, PBEsol and RPBE on small cells, these settings gave forces within 0.5% of those at 600 eV with the default cores.", "excess_energy_eV_per_ang": {"r²SCAN": 0.424, "HSE06": 0.43, "dielectric-dependent r²SCAN hybrid": 0.436}, "in_r²SCAN": {"core_energy_eV_per_ang": 0.105, "elastic_energy_eV_per_ang": 0.29, "prefactor_K_eV_per_ang": 0.142, "fault_energy_mJ_per_m2": 41, "excess_volume_ang3_per_ang": 0.7, "crystal": {"lattice_ang": {"a": 6.134}, "stiffness_GPa": {"C11": 87, "C12": 37, "C44": 44}}}, "forms": {"energy_over_r²SCAN's_lowest_form_eV_per_ang": {"glide set, with the double-period reconstruction": {"r²SCAN": 0.0, "HSE06": 0.0, "dielectric-dependent r²SCAN hybrid": 0.0}, "glide set, with the single-period reconstruction": {"r²SCAN": 0.025, "HSE06": 0.043, "dielectric-dependent r²SCAN hybrid": 0.034}}, "agreement": "No method puts another form more than 0.005 eV/Å below r²SCAN's lowest.", "starts_that_gave_no_form_of_their_own": {"glide set, unreconstructed": "It became like the form: glide set, with the single-period reconstruction."}}, "Kohn_Sham_levels": {"about": "In eV above the perfect crystal's valence edge, as the potential at the atoms farthest from the cores places it, and at the mesh's k-points. Each lowest_empty_level includes any fall that r²SCAN finds on a mesh with 3×3 points across the line, which catches valleys away from Γ. They include the shifts from the array's strain and its fault. Where has_gap is false, bands overlap or are partly filled. bands has up to four filled and four empty ones that reach into the gap (in a magnetic cell each is one spin's), each as its lowest and highest level, its filling, and at its end nearest mid-gap its shares within 2.3 bonds of the Sb core and the Ga core (where an even spread gives 0.11).", "r²SCAN": {"crystal's_gap": 0.42, "highest_filled_level": 0.07, "lowest_empty_level": 0.37, "has_gap": true}, "HSE06": {"crystal's_gap": 0.78, "highest_filled_level": 0.1, "lowest_empty_level": 0.68, "has_gap": true, "bands": [[-0.24, 0.06, 1.0, 0.03, 0.24], [-0.23, 0.1, 1.0, 0.05, 0.3], [0.68, 0.93, 0.0, 0.24, 0.12]]}, "dielectric-dependent r²SCAN hybrid": {"crystal's_gap": 0.7, "highest_filled_level": 0.09, "lowest_empty_level": 0.61, "has_gap": true}}, "structure_in_r²SCAN": {"about": "z is along the line, and y normal to {111}. The atoms nearest to a core are given as element, x, y and z in Å from its middle, and Löwdin charge in e (less the cell's mean). Atoms count as bonded within 1.2 times the crystal's bond, and like ones that share no unlike neighbour within 1.22 times their covalent radii's sum and 1.4 bonds (1.5 if both lack a neighbour). A core is named after the element of most of its oddly bonded atoms.", "cell_ang": [[21.24, -21.32, 0.01], [23.76, 21.32, -0.03], [0.0, 0.0, 8.67]], "Sb core": {"period_ang": 8.67, "in_8.67_ang_of_line": {"rings_of_3_4_5_or_7_atoms": {"5": 4, "7": 8}, "atoms_without_their_four_usual_neighbours": {"Sb bonded to 3 Ga and 1 Sb": 4}}, "shortest_and_longest_bonds_ang": {"Ga–Sb": [2.6, 2.78], "Sb–Sb": [2.91, 2.91]}, "least_and_greatest_bond_angle_deg": [95, 134], "least_and_greatest_Voronoi_volume_percent_over_the_crystal's": [-5.3, 8.5], "atoms": ["Ga -0.56 0.24 2.63 -0.21", "Sb -0.31 -0.90 5.09 0.23", "Ga 1.13 0.28 6.97 -0.22", "Sb 0.87 -0.89 0.71 0.23", "Sb 0.18 2.80 2.31 0.20", "Sb 0.41 2.85 6.66 0.20", "Sb -2.96 -0.88 6.28 0.20", "Sb -3.01 -0.71 2.14 0.21", "Ga 0.36 -3.47 0.21 -0.25", "Ga 0.18 -3.50 4.56 -0.24", "Sb 3.51 -0.87 1.94 0.19", "Sb 3.56 -0.71 6.45 0.21", "Ga -1.05 3.69 4.49 -0.20", "Ga -1.04 3.70 0.09 -0.20", "Ga -3.97 0.24 8.56 -0.20", "Ga -4.24 0.24 4.26 -0.23", "Ga 4.54 0.24 4.22 -0.20", "Ga 2.82 3.65 2.19 -0.20", "Sb 1.46 -4.38 6.67 0.23", "Sb 1.45 -4.40 2.40 0.23", "Sb -3.64 2.88 8.66 0.21", "Sb -3.68 2.85 4.38 0.20", "Ga -3.31 -3.37 2.21 -0.23", "Sb -2.14 -4.26 0.04 0.24", "Ga 2.93 3.78 6.55 -0.21", "Ga 4.79 0.23 8.57 -0.22", "Ga -3.37 -3.48 6.50 -0.24", "Sb -2.23 -4.44 4.35 0.23"]}, "Ga core": {"period_ang": 8.67, "in_8.67_ang_of_line": {"rings_of_3_4_5_or_7_atoms": {"5": 4, "7": 8}, "atoms_without_their_four_usual_neighbours": {"Ga bonded to 1 Ga and 3 Sb": 4}}, "shortest_and_longest_bonds_ang": {"Ga–Sb": [2.61, 2.79], "Ga–Ga": [2.49, 2.5]}, "least_and_greatest_bond_angle_deg": [91, 135], "least_and_greatest_Voronoi_volume_percent_over_the_crystal's": [-5.5, 6.9], "atoms": ["Ga 0.76 0.33 1.34 -0.20", "Ga -0.82 0.32 5.69 -0.20", "Sb 0.77 -0.71 3.87 0.20", "Sb -0.82 -0.74 8.20 0.19", "Sb -0.08 2.81 6.37 0.21", "Sb -0.02 2.83 2.02 0.20", "Ga 3.05 0.35 0.34 -0.22", "Ga -3.11 0.33 4.69 -0.21", "Ga 3.26 0.10 4.39 -0.21", "Ga -3.30 0.10 0.08 -0.21", "Ga 0.19 -3.30 4.23 -0.20", "Ga -0.18 -3.33 8.55 -0.19", "Ga -1.21 3.76 8.56 -0.23", "Ga -1.22 3.78 4.22 -0.21", "Sb 4.18 -0.67 6.74 0.23", "Sb -4.22 -0.68 2.41 0.22", "Sb 1.32 -4.19 6.48 0.21", "Sb 1.33 -4.19 2.00 0.21", "Ga 2.41 3.68 6.46 -0.22", "Sb 3.54 2.77 4.28 0.22", "Ga 2.39 3.82 2.13 -0.23", "Sb -3.63 2.78 8.66 0.21", "Sb 4.52 -0.76 2.24 0.20", "Sb -4.56 -0.76 6.61 0.20", "Sb 3.62 2.91 8.67 0.22", "Sb -3.69 2.90 4.32 0.21", "Sb -2.48 -4.11 4.36 0.20"]}}, "run_times": ["r²SCAN relaxations of a clean dipole's atoms and cell, in the DFT code, 3 runs (288 atoms): 49 to 54 s each on one H100.", "r²SCAN band edges of a clean dipole, in the DFT code, 2 runs (288 atoms): 103 to 173 s each on 16 vCPUs (AMD EPYC).", "r²SCAN band edges of a clean dipole, in the DFT code (288 atoms): 49 s on one H200.", "r²SCAN single point of a clean dipole, with a search for lower electronic states, in the DFT code (288 atoms): 37 s on one H200.", "HSE06 single point of a clean dipole, with a search for lower electronic states, in the DFT code (288 atoms): 54 s on one H200.", "dielectric-dependent r²SCAN hybrid single point of a clean dipole, with a search for lower electronic states, in the DFT code (288 atoms): 72 s on one H200.", "r²SCAN relaxations of the stacking fault alone, in the DFT code (12 atoms): 119 s on 8 vCPUs (AMD EPYC).", "a search for other forms of the cores, with the learned potential PET-MAD, 2 runs (288 atoms): 344 to 364 s each on 16 vCPUs (Intel Xeon).", "r²SCAN single point of the perfect supercell, with a search for lower electronic states, in the DFT code (288 atoms): 39 s on one H100.", "HSE06 single point of the perfect supercell, with a search for lower electronic states, in the DFT code (288 atoms): 43 s on one H200.", "dielectric-dependent r²SCAN hybrid single point of the perfect supercell, with a search for lower electronic states, in the DFT code (288 atoms): 51 s on one H200.", "r²SCAN relaxations of a clean dipole's atoms and cell, in the DFT code (288 atoms): 67 s on one H200."]}